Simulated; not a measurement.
{"film": "amorphous InGaZnO₄ of low density (5.53 g/cm³)", "defect": "one H in an oxygen vacancy", "series": "Single H atoms in oxygen vacancies in amorphous InGaZnO₄ of low density (5.53 g/cm³), from site to site", "method": "Plane-wave PAW DFT in our DFT code, at the one k-point (¼, ¼, ¼) and at the film's own fixed lattice. r²SCAN found the structures, with the middle of a smooth cutoff at 330 eV in the searches and then at 540 eV. HSE06, DD-PBE0 and HISS are single points at those structures, at 510 eV. DD-PBE0 has 1/ε∞ = 0.292 of exact exchange, by the film's calculated ε∞, and HISS is a double range-separated hybrid. An even number of electrons was relaxed without spin, and then tested for a lower magnetic state in r²SCAN, but in the hybrids only at saddles with a narrow gap. \"HSE06, relaxed\" is no single point, but has each structure converged again in HSE06. At each charge DFT relaxed starting structures about the site, and for a full shell that stayed there a learned potential proposed more. The lowest form at the site was taken, which needn't be the lowest in the cell. Where hops were searched, it then settled, step by step, into any lower minimum that it reaches with its electrons kept, either over less than 0.2 eV or, if that minimum is no hop away, by a way no higher than its lowest hop. Values are for the settled form unless they say otherwise. Only forms with the H on metal were searched, and a hydroxyl beside trapped electrons may lie lower. Further electrons count as the defect's if a metal within 4.2 Å of the H has a good share of them, so their trap may be a new bond beside it. Some starts at −1 moved metals or an O by 1 to 3 Å to make room for one, and how fast such a form arises is unknown. The learned potential followed up only the first round of those starts, and only where that gave a new or lower form. A hop moves an O or H by over 1.5 Å to another site, or changes what an H is bonded to. It keeps any trapped electrons at every minimum and saddle on its way, and in r²SCAN has a barrier back of at least 0.15 eV. Its barrier is r²SCAN's highest saddle over the start, with no zero-point energy or correction for images. Where it has several, those within 0.1 eV of that one were tested too, and some lower ones, as where its prefactor is large. Its rate adds the waiting time over any of them that lengthens the wait by a quarter or more in some method. An untested one may still be the slowest. A rate is along that one way, and counts no time in any minimum but the start. A hop's end may fall further. A single hop may be undone, so these aren't the activation energies of diffusion. Climbing-image nudged elastic bands (NEBs) ran towards the likeliest neighbouring minima. A saddle was sought at each hump, and any that converged was relaxed down both sides, until saddles, or NEBs with no hump, joined the two ends, or a few rounds had run. The lowest hops found are given, with each sort of end in turn. Rates are from harmonic transition-state theory with quantum modes and no thermal expansion, times Skodje and Truhlar's tunnelling factor for a parabolic barrier. A prefactor is one saddle's rate divided by exp(−barrier/kT), so it includes the zero-point energy, which the barrier leaves out. Every method's rate has r²SCAN's prefactor, in which any other mode within 15 cm⁻¹ of zero counts as 15. The modes are the whole cell's, at the lower cutoff. Structures and charges are r²SCAN's. In, Ga and Zn count as bonded to O within 2.65, 2.35 and 2.5 Å, and to H within 2.45, 2.2 and 2.25. A bond to O is broken or made if it passes that by 0.15 Å on both sides. Coordinates are in Å from the O, the vacant site, the H or the middle of two H.", "film's_making": "The film is modelled by 8 cubic, periodic and stoichiometric cells of 168 atoms, with no surface and no hydrogen of their own. A learned potential cooled each from a melt, at 10 K/ps from 1,900 to 700 K, in a swollen box that it then released, which left it less dense, with wider voids. r²SCAN relaxed the cells to zero pressure, though a cube keeps a shear stress of about 1 GPa, and aged them: it put a vacancy (neutral, and +2) or a proton at each O, or a hydride beside each metal atom, relaxed, undid that and relaxed again, and kept any form that was over 0.04 eV lower with no O–O or metal–metal bond. A wider search can still find lower ones. A sputtered or ALD film isn't made so, and its structure may differ.", "known_errors": "At 34 sites r²SCAN's search was repeated with twice the effort and another seed. Of their 50 lowest barriers, 37 stayed within 0.05 eV. The rest moved by a median of 24%, and three several-fold, mostly as the defect began in another form. At the full cutoff and with opposite finite differences, 12 hops' r²SCAN prefactors moved by 0.08 of a decade (root mean square; 20%), but the harmonic approximation itself wasn't tested. Converged again in cells eight times as large, in r²SCAN at the lower cutoff, 61 barriers moved by 0.10 eV (root mean square; 12% of their mean), and most where the defect rearranges the film widely. Nine more had saddles whose filled level lay over r²SCAN's conduction edge or within 0.3 eV of it, and at least four of those ionised. Even with their electrons kept at the defect, the nine fell by 25% on average (17% in HSE06 at those structures), and two by over 75%. At the same structures, 31 r²SCAN barriers differed in VASP by 0.05 eV (root mean square; 6%). Against the RPA at the same structures, 36 barriers of defects with H were on average 12% lower in r²SCAN, and 7 to 8% in HSE06 and DD-PBE0, while HISS's scattered by 12%. For 24 of bare vacancies, the root mean square difference was 5% in HSE06 and DD-PBE0, 10% in r²SCAN and 14% in HISS.", "lab_check": "We found no measured barrier or rate that is known to be this defect's, so these values are unchecked. Models of films' anneals and transistors' drift that were built on like calculations have missed their tests against measurements.", "cell": {"atoms": "In24 Ga24 Zn24 O96", "side_Å": 12.94, "film's_density_g/cm³": 5.53}, "site": "cell 2, site 116 (In2GaZn), an O that was chosen at random, apart from its cell's others", "charges": [{"charge": "+1", "start": {"vacant_O_site_in_the_perfect_film": {"its_metals_(and_how_many_O_each_has)": "Zn at 1.82 Å (3 O), Ga at 1.90 Å (4 O), In at 2.21 Å (6 O), In at 2.49 Å (6 O)", "Bader_charge_e": -1.29, "electron's_potential_energy_over_the_mean_at_O_eV": -0.52}, "hydrogen_is": "H on metal", "hydrogen": [{"nearest_O_Å": 2.572, "its_metals": "Ga at 1.65 Å (3 O), In at 2.27 Å (5 O)", "Bader_charge_e": -0.45}]}, "search": "51 relaxations at neighbouring places, 36 NEBs and 47 saddles", "hops": [{"hop": "from H on metal to a hydroxyl", "saddles_on_the_way": 1, "H_moves_Å": [2.26], "film's_change": {"furthest_move": "In by 0.24 Å"}, "saddle": {"its_unstable_mode_moves_most": "H", "hydrogen": [{"nearest_O_Å": 1.421, "next_O_Å": 2.74, "between_those_O_Å": 3.18, "nearest_O's_metals": "Ga at 1.87 Å (4 O), Zn at 2.02 Å (5 O), In at 2.26 Å (5 O)", "its_metals": "Ga at 1.79 Å (3 O)", "Bader_charge_e": 0.05}], "atoms_within_3.5_Å_of_the_moving_H_xyz": "H 0.00 0.00 0.00; O -0.70 -1.18 0.38; Ga 0.82 1.29 0.92; Zn -1.90 -0.07 1.57; Ga 0.55 -2.43 1.01; O -0.30 1.22 2.44; O 2.42 0.39 1.39; O 1.89 -2.16 -0.30; In 2.96 -0.33 -0.45; O -1.48 -1.07 -2.45; In -2.38 -2.08 -0.83; O 1.41 3.10 0.72", "imaginary_wavenumber_cm⁻¹": 1284}, "end": {"hydrogen_is": "a hydroxyl", "hydrogen": [{"nearest_O_Å": 0.975, "next_O_Å": 2.18, "between_those_O_Å": 2.79, "nearest_O's_metals": "Ga at 1.91 Å (4 O), Zn at 2.09 Å (5 O), In at 2.42 Å (5 O)", "Bader_charge_e": 0.6}], "trapped_electrons": {"of_the_highest_filled_level": "Ga with 3 O has 21% (and gains 0.62 e), In with 5 O has 16% (and gains 0.47 e)", "closest_of_those_metals": "Ga–In at 2.78 Å, against 3.09 in the perfect film"}}, "end_over_the_start_eV": {"r²SCAN": 0.13, "HSE06": 0.11, "DD-PBE0": 0.17, "HISS": 0.37, "HSE06, relaxed": 0.09}, "barrier_eV": {"r²SCAN": 1.1, "HSE06": 1.23, "DD-PBE0": 1.31, "HISS": 1.52, "HSE06, relaxed": 1.23}, "barrier's_range_across_methods": {"eV": 0.42, "percent_of_their_mean": 33}, "zero-point_change_eV": -0.08, "rates": {"100 °C": {"prefactor_THz": 390.0, "log10_of_the_rate_per_second": {"r²SCAN": -0.3, "HSE06": -2.0, "DD-PBE0": -3.2, "HISS": -6.0, "HSE06, relaxed": -2.0}, "range_in_decades": 5.7, "H's_rate_over_D's": 3.8}, "250 °C": {"prefactor_THz": 120.0, "log10_of_the_rate_per_second": {"r²SCAN": 3.5, "HSE06": 2.2, "DD-PBE0": 1.4, "HISS": -0.6, "HSE06, relaxed": 2.2}, "range_in_decades": 4.1, "H's_rate_over_D's": 2.1}, "400 °C": {"prefactor_THz": 74.0, "log10_of_the_rate_per_second": {"r²SCAN": 5.6, "HSE06": 4.7, "DD-PBE0": 4.0, "HISS": 2.5, "HSE06, relaxed": 4.7}, "range_in_decades": 3.2, "H's_rate_over_D's": 1.8}}}, {"hop": "from H on metal to a hydroxyl", "saddles_on_the_way": 3, "H_moves_Å": [2.23], "film's_change": {"furthest_move": "Zn by 2.74 Å", "move_over_0.5_Å": "3 Zn, 2 O and 1 In", "bonds_broken": "1 In–O and 5 Zn–O", "bonds_made": "1 In–O, 1 Ga–O and 3 Zn–O"}, "saddle": {"its_unstable_mode_moves_most": "H", "hydrogen": [{"nearest_O_Å": 1.407, "next_O_Å": 2.67, "between_those_O_Å": 2.49, "nearest_O's_metals": "Ga at 1.96 Å (4 O), In at 2.07 Å (5 O), In at 2.29 Å (5 O)", "its_metals": "Zn at 1.80 Å (2 O), Ga at 2.18 Å (3 O), In at 2.34 Å (5 O), In at 2.34 Å (5 O)", "Bader_charge_e": 0.0}], "atoms_within_3.5_Å_of_the_moving_H_xyz": "H 0.00 0.00 0.00; O 1.27 0.56 -0.22; Zn -1.42 -1.10 0.07; Ga -0.48 0.38 2.09; In 1.64 -1.50 0.72; In 0.18 2.29 -0.44; O 1.61 -1.62 -1.37; O 0.98 -0.67 2.47; O -0.09 2.16 1.77; Ga 2.43 0.00 -1.69; O -0.47 1.78 -2.54; O 0.39 -3.20 0.80; O -2.48 -2.10 -1.12; O -2.14 -2.25 1.57", "imaginary_wavenumber_cm⁻¹": 1175}, "end": {"hydrogen_is": "a hydroxyl", "hydrogen": [{"nearest_O_Å": 0.974, "next_O_Å": 1.94, "between_those_O_Å": 2.41, "nearest_O's_metals": "In at 2.09 Å (5 O), Ga at 2.27 Å (5 O), In at 2.31 Å (5 O)", "Bader_charge_e": 0.56}], "trapped_electrons": {"of_the_highest_filled_level": "Zn with 2 O has 24% (and gains 0.64 e), Ga with 3 O has 15% (and gains 0.52 e)", "closest_of_those_metals": "Zn–Ga at 2.46 Å, against 3.25 in the perfect film"}}, "end_over_the_start_eV": {"r²SCAN": 0.91, "HSE06": 0.82, "DD-PBE0": 0.82, "HISS": 0.86, "HSE06, relaxed": 0.79}, "barrier_eV": {"r²SCAN": 1.94, "HSE06": 1.98, "DD-PBE0": 2.01, "HISS": 2.12, "HSE06, relaxed": 1.97}, "barrier's_range_across_methods": {"eV": 0.18, "percent_of_their_mean": 9}, "zero-point_change_eV": -0.02, "rates": {"100 °C": {"prefactor_THz": 23.0, "log10_of_the_rate_per_second": {"r²SCAN": -12.8, "HSE06": -13.4, "DD-PBE0": -13.8, "HISS": -15.2, "HSE06, relaxed": -13.3}, "range_in_decades": 2.4, "H's_rate_over_D's": 3.1}, "250 °C": {"prefactor_THz": 11.0, "log10_of_the_rate_per_second": {"r²SCAN": -5.6, "HSE06": -6.0, "DD-PBE0": -6.3, "HISS": -7.3, "HSE06, relaxed": -5.9}, "range_in_decades": 1.7, "H's_rate_over_D's": 2.0}, "400 °C": {"prefactor_THz": 8.6, "log10_of_the_rate_per_second": {"r²SCAN": -1.6, "HSE06": -1.9, "DD-PBE0": -2.1, "HISS": -2.9, "HSE06, relaxed": -1.8}, "range_in_decades": 1.3, "H's_rate_over_D's": 1.7}}}, {"hop": "H moves among the metals", "saddles_on_the_way": 1, "H_moves_Å": [3.19], "film's_change": {"furthest_move": "O by 1.57 Å", "move_over_0.5_Å": "1 O and 1 Zn", "bonds_broken": "1 In–O and 1 Zn–O", "bonds_made": "1 Zn–O"}, "saddle": {"its_unstable_mode_moves_most": "H", "hydrogen": [{"nearest_O_Å": 2.031, "its_metals": "Ga at 1.63 Å (3 O), In at 2.03 Å (5 O)", "Bader_charge_e": -0.38}], "atoms_within_3.5_Å_of_the_moving_H_xyz": "H 0.00 0.00 0.00; Ga -1.32 -0.06 0.95; In 0.32 -1.79 -0.90; O 0.98 0.43 -1.73; O -0.74 -1.87 0.94; O -1.29 1.79 0.40; In -0.76 1.72 -1.77; In 2.97 0.89 -0.92; O 2.66 1.81 0.96; O 2.14 -2.62 -0.31; O -2.73 -0.19 2.06; O 0.34 -1.76 -2.97", "imaginary_wavenumber_cm⁻¹": 541}, "end": {"hydrogen_is": "H on metal", "hydrogen": [{"nearest_O_Å": 2.539, "its_metals": "Ga at 1.64 Å (3 O), In at 1.84 Å (5 O)", "Bader_charge_e": -0.45}]}, "end_over_the_start_eV": {"r²SCAN": 0.83, "HSE06": 0.77, "DD-PBE0": 0.76, "HISS": 0.74, "HSE06, relaxed": 0.76}, "barrier_eV": {"r²SCAN": 3.1, "HSE06": 3.13, "DD-PBE0": 3.15, "HISS": 3.27, "HSE06, relaxed": 3.12}, "barrier's_range_across_methods": {"eV": 0.17, "percent_of_their_mean": 5}, "zero-point_change_eV": 0.01, "rates": {"100 °C": {"prefactor_THz": 12.0, "log10_of_the_rate_per_second": {"r²SCAN": -28.8, "HSE06": -29.2, "DD-PBE0": -29.5, "HISS": -31.0, "HSE06, relaxed": -29.1}, "range_in_decades": 2.3, "H's_rate_over_D's": 1.3}, "250 °C": {"prefactor_THz": 14.0, "log10_of_the_rate_per_second": {"r²SCAN": -16.7, "HSE06": -17.0, "DD-PBE0": -17.2, "HISS": -18.3, "HSE06, relaxed": -16.9}, "range_in_decades": 1.6, "H's_rate_over_D's": 1.3}, "400 °C": {"prefactor_THz": 15.0, "log10_of_the_rate_per_second": {"r²SCAN": -10.0, "HSE06": -10.3, "DD-PBE0": -10.4, "HISS": -11.3, "HSE06, relaxed": -10.2}, "range_in_decades": 1.3, "H's_rate_over_D's": 1.3}}}]}], "note_on_the_runs": "A run of rough relaxations has up to four, with the time of all and the steps of the longest.", "run_times": ["rough r²SCAN relaxations of a search, in our DFT code, 18 runs (168 atoms): 244 to 640 s each on 8 vCPUs (AMD EPYC).", "rough r²SCAN bands, with their saddles and descents, in our DFT code, 36 runs (168 atoms): 117 to 2,188 s each on 8 vCPUs (AMD EPYC, Intel Xeon).", "r²SCAN saddle search and single point, in our DFT code, 3 runs (168 atoms): 281 to 332 s each on 8 vCPUs (AMD EPYC).", "single points in HSE06, DD-PBE0, HISS, with the search for lower states, in our DFT code, 6 runs (168 atoms): 39 to 52 s each on one H200.", "HSE06 saddle search and single point, in our DFT code, 3 runs (168 atoms): 31 to 35 s each on one H200.", "r²SCAN relaxation and single point, in our DFT code, 3 runs (168 atoms): 197 to 272 s each on 8 vCPUs (AMD EPYC).", "HSE06 relaxation and single point, in our DFT code, 3 runs (168 atoms): 22 to 38 s each on one H200.", "the whole cell's rough r²SCAN force constants, by finite differences, in our DFT code, 4 runs (168 atoms): 177 to 235 s each on one H200."]}